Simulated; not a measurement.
{"reaction": "ScCp2Cl + HBr → ScCp2Br + HCl", "what": "Protolysis in the gas: the Br of HBr takes the place of Cl on Sc, and that leaves with its H.", "abbreviations": {"Cp": "cyclopentadienyl, C5H5"}, "about": "One reaction of two uncharged molecules in the gas. The first is a precursor for atomic layer or chemical vapour deposition, a fragment of one or the product of its earlier exchanges, and the other a co-reactant, etchant, by-product or radical that it may meet. Such reactions run where doses overlap, and are only analogues of those on a surface. The reaction was listed by rule, so the same pair may react faster in another way, and its molecules may never have been made. Each is taken as a monomer, though some, such as BH3 and many of Al's, dimerise. Formulas show which atoms are joined, and no multiple bonds.", "method": {"program": "PySCF 2.15.1, in Gaussian basis sets with density fitting. Elements beyond Kr have scalar-relativistic core potentials, and lighter ones no relativity.", "search": "The learned potential OrbMol-v2 searched each molecule's shapes, conformers and spins. It sought the path from random guesses with the bonds half made, and by drawing the free molecules together, and followed each saddle down on both sides. Isomers of one complex are taken to interconvert freely.", "structures": "The lowest few forms of each molecule and the lowest path's saddles were relaxed in ωB97X-D3(BJ), in def2-TZVP with def2-SVP on C and H. So were that path's intermediates, and the reactants' complex and the deepest one where the potential binds them by over 34 kJ/mol, in one whole spin. That functional also gave the harmonic vibrations (by finite differences), the dipoles, the Mayer bond orders and the Hirshfeld charges, whose free atoms are spherical, spin-restricted Hartree–Fock ones.", "energies": "Single points on those structures in def2-TZVPD, with no counterpoise correction. ωB97M-V is the main method, and each molecule has the spin that is lowest in it. Open shells are unrestricted, and so is a singlet saddle, pair's complex or molecule with a partly filled d shell, where ωB97X-D3(BJ) finds that lower. Those states were tested for stability only in that functional, from which the others start. The d⁰ molecules of Cr, Ru and Os were tested too, unless a doubt says otherwise, but are taken as open shells only where all four functionals prefer that by 8 kJ/mol or more, since exact exchange favours it. Other singlet molecules are restricted and untested. r²SCAN has no exact exchange, and usually puts barriers too low. Spin–orbit coupling is left out, but for the levels of free O, OH and halogen atoms, which are from separate first-order PBE0 runs in our DFT code.", "thermal_terms": "Ideal gases at 1 bar, of rigid rotors with unscaled harmonic vibrations, each in one conformer. The entropy of modes under about 100 cm⁻¹ is damped by Grimme's formula. All the methods share these terms.", "rates": "Transition-state theory from the free reactants over each saddle, with Eckart's tunnelling. That is in series with their meeting, as hard spheres 5 Å across, and with the products' parting, by detailed balance with such a meeting (or for a single product, with its falling apart at kT/h). They're forward rates, in the limit of high pressure, with any complex in a steady state. An error of 10 kJ/mol changes one eightfold at 300 °C. The shared entropies' error can be tenfold too, and isn't in the spread."}, "known_errors": ["Against measurements on small molecules, ωB97M-V missed three of our five marks. Its reaction enthalpies are off by 7 kJ/mol on average (8%) in 27 cases with no transition metal, which passed, and by 20 (24%) in 14 with one, which missed. Its 16 rates of abstraction are off threefold on average, which passed. Its 12 other rates are off twentyfold, and their changes between like cases by 106%, which missed. The worst are its only two of transition metals: Ti(NMe2)4 with NH3 is ten million times too slow, for no known reason, and Fe(CO)4 with H2, which changes spin, 20,000 times too fast. Its 20 activation energies are off by 7 kJ/mol (42%), which missed. In that order CCSD(T), which lacks that Ti case, is off by 6%, 16%, elevenfold, eightfold and 21%. Four more cases have no calculated rate. Nearly all the rates are of silanes and germanes, and none is of Mo, W, Ru, Rh or Ir, nor of an exchange between centres, a silylation, an addition to an oxo or a transfer of O.", "In 47 random cases with a rate, most of them small, a separate search from other random starts gave one over ten times higher in 1 (2%), by 300,000 times, and over ten times lower in 2.", "DFT refines only the potential's lowest saddle for a stage, unless that fails. "], "molecules": {"ScCp2Cl": {"spin": "singlet", "reacting_bonds": ["Sc–Cl 2.37 Å, order 1.00"], "charges_e": ["Sc +0.44"], "dipole_D": 3.62, "symmetry_number": 1}, "HBr": {"spin": "singlet", "reacting_bonds": ["H–Br 1.42 Å, order 0.99"], "dipole_D": 0.95, "symmetry_number": 1}, "ScCp2Br": {"spin": "singlet", "reacting_bonds": ["Sc–Br 2.52 Å, order 0.96"], "charges_e": ["Sc +0.42"], "dipole_D": 4.01, "symmetry_number": 1}, "HCl": {"spin": "singlet", "reacting_bonds": ["H–Cl 1.28 Å, order 0.99"], "dipole_D": 1.26, "symmetry_number": 1}}, "reaction_enthalpy_at_298_K_kJ_mol": {"ωB97M-V": -5.6, "PW6B95-D3(BJ)": -6.7, "PBE0-D3(BJ)": -7.2, "r²SCAN-D4": -4.1, "range": "3.1 kJ/mol, of values near zero", "signs": "agree"}, "of_which_zero_point_kJ_mol": 1.2, "ωB97M-V_reaction_free_energy_at_1_bar_kJ_mol": {"100 °C": -1.7, "200 °C": -0.5, "300 °C": 0.7, "400 °C": 1.9}, "paths": [{"whole_spin": "singlet", "tries": 88, "path": "The lowest found. A lower one may exist.", "stages": [{"no_barrier": "On the potential the free reactants can fall together into the products' complex with no barrier. ωB97X-D3(BJ) single points at 20 places on that approach, from +4 to -60 kJ/mol over those molecules in their lowest spins, show none over 4 kJ/mol, though one between two of them wouldn't show, and that functional and basis tend to bind more than ωB97M-V does."}], "lowest_complexes_found": [{"what": "the products' complex", "enthalpy_over_the_free_reactants_at_298_K_kJ_mol": {"ωB97M-V": -44.9, "PW6B95-D3(BJ)": -49.4, "PBE0-D3(BJ)": -51.5, "r²SCAN-D4": -50.1, "range": "6.6 kJ/mol, 13% of their mean size", "signs": "agree"}, "entropy_at_298_K_J_mol_K": -148.9, "parting": ["Sc–Cl 2.80 Å, order 0.40", "H–Br 2.13 Å, order 0.15"], "forming": ["Sc–Br 2.63 Å, order 0.77", "H–Cl 1.34 Å, order 0.78"], "charge_on_the_first_reactants_atoms_e": 0.17}]}], "rates": {"no_saddle": "The methods enter only by the reaction's free energy, so their agreement says nothing of the rate's error.", "°C": [100, 200, 300, 400], "log10_rate_constant_cm3_per_molecule_and_s": {"ωB97M-V": [-9.7, -9.7, -9.7, -9.7], "PW6B95-D3(BJ)": [-9.7, -9.7, -9.7, -9.7], "PBE0-D3(BJ)": [-9.6, -9.6, -9.7, -9.7], "r²SCAN-D4": [-9.8, -9.8, -9.8, -9.8], "range": [0.2, 0.2, 0.1, 0.1]}, "ωB97M-V_log10_chance_per_collision": [-0.2, -0.2, -0.3, -0.3], "ωB97M-V_limited_at_300_°C_by": "the reactants' meeting, so this is only a ceiling, and the need to line up can make the real rate far lower"}, "run_times": ["search over shapes, conformers and spins, with the learned potential OrbMol-v2, 4 runs (2 to 22 atoms): 10 to 123 s each on 4 vCPUs (AMD EPYC).", "ωB97X-D3(BJ) relaxations and vibrations, and single points in four functionals, in PySCF, 2 runs (22 atoms): 3,565 to 3,663 s each on 8 vCPUs (AMD EPYC, Intel Xeon).", "ωB97X-D3(BJ) relaxations and vibrations, and single points in four functionals, in PySCF, 2 runs (2 atoms): 8 to 10 s each on 4 vCPUs (AMD EPYC).", "search for a reaction's path, with the learned potential OrbMol-v2 (24 atoms): 1,119 s on 16 vCPUs (AMD EPYC).", "ωB97X-D3(BJ) single points along a path, in PySCF (24 atoms): 628 s on 16 vCPUs (Intel Xeon).", "ωB97X-D3(BJ) relaxation of a complex, its vibrations, and single points in four functionals, in PySCF, 2 runs (24 atoms): 3,865 to 5,627 s each on 16 vCPUs (AMD EPYC)."]}